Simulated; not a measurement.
{"material": "Pm-3m YMg(111) on C2/c Nb₂O₅(100)", "family": "metals on semiconductors and insulators", "design": {"substrate": "Nb2O5", "film": "YMg", "fit": 1}, "method": "One abrupt interface between two stoichiometric slabs in vacuum, at 0 K, with the film strained to the substrate. Indices are on the axes of each space group's standard setting. Each crystal was relaxed beforehand in r²SCAN+rVV10 in VASP. The learned potential PET-MAD ranked its faces and endings, and with D3 chose the arrangement, and but for magnetic metals and some other magnets set the film's thinning and inner displacements and each slab's far face, which DFT holds as they are. r²SCAN+rVV10 in our DFT code (PAW, 480 eV, dipole correction) relaxed up to 6 Å on each side of the interface, and the same atoms of each slab alone, for up to three pairs of endings. The values are those of the pair with the highest work of separation less the cost of its two cuts, which is the potential's less what the bare slabs gain in DFT. Band edges are those of the unstrained bulk crystals in HSE06, plus any spin–orbit shift from r²SCAN in VASP, lined up by the atoms' potentials in each slab's middle, and followed to the interface along any field there.", "check_against_measurements": {"summary": "The barriers were compared with published measurements on 249 pairs, whatever face was measured and with a pair's two barriers related by its measured gap, and were 0.45 eV off for electrons and 0.53 for holes (root mean square), with the largest misses on wide gaps. Their differences between two substrates under one metal beat predicting none, though for electrons only narrowly without the gaps of over 5 eV, but those between two metals on one substrate didn't: they were 0.44 eV off against 0.38, though 70% of those measured at 0.2 eV or more had the right sign. The works were compared with those of 62 pairs, mostly from liquid drops on ceramics or glass and then raised by 28% (the median by which the solid metals' calculated surface energies exceed their liquids' measured surface tensions), and were 0.76 J/m² too high on average, most of all on nitrides, SiC and diamond, and their differences were worse than predicting none (1.04 against 0.54 J/m²). The dipole is unchecked. Where two metals' barriers were calculated to differ by 0.65 eV or more, the measured difference was typically a third of that, so a ranking of metals is the calculation's, and may not hold in real contacts. The 25 electron barriers that were calculated at 0.6 eV or less, with 1.5 eV or more for holes, were 0.5 eV too low on average. About a fifth of the library was added after this comparison: most of its magnets, ordered alloys and semimetals, every crystal of over 24 atoms, and those with Pr, Nd or a noble gas. Eleven electron barriers with those metals, seven of them Cr's, were then 0.77 eV off, or 0.43 without Cr on BN, which was 2.2 eV too low. Three more were stopped unfinished.", "properties": {"electron barrier": {"bar": "missed, with an error in a change of substrate of 0.63 eV, against a bar of 0.40 and 1.31 for predicting no change", "least_change_taken_as_resolved": "0.65 eV"}, "hole barrier": {"bar": "missed, with an error in a change of substrate of 0.80 eV, against a bar of 0.40 and 1.71 for predicting no change", "least_change_taken_as_resolved": "0.8 eV"}}, "failed": {"a barrier's change between two metals on one substrate": "an error of 0.44 eV, against a bar of 0.40 and 0.38 for predicting no change", "work of separation": "an error in a change of 1.04 J/m², against a bar of 0.45 and 0.54 for predicting no change"}}, "known_limit": "Against measurements of liquid metals on crystals with a gap, this method's works of separation did worse than predicting no change. They are those of ideal, clean faces, and can be many times the measured ones, above all on diamond, SiC and nitrides. Our DFT code often warns that a k-mesh, which is shifted off Γ, lacks the crystal's symmetry. For 107 bulk crystals with that warning, the HSE06 gaps were within 0.1 eV of VASP's. Its effect on the slabs is untested.", "warnings": ["Nothing tests how far the two crystals would react in time, or whether this interface could be grown. Other faces, endings or oxygen contents can give very different values."], "caution": "Some of these results are doubtful; see the notes after them.", "substrate": {"formula": "Nb2O5", "space_group": "C2/c", "lattice_lengths_A": [12.77, 4.868, 5.545], "face": "(100)", "cells_in_the_ending": 1, "outer_planes_before_relaxing": "O₂, Nb₂ at 0.8 Å, O₂ at 1.2 Å, O₂ at 2.5 Å", "on_the_relaxed_bare_face": "each element's outermost atom lies at a depth of 0.0 Å for O and 0.8 Å for Nb", "hse06_gap_eV": 4.11, "r2scan_rvv10_gap_without_spin_orbit_coupling_eV": 3.09, "spin_orbit_coupling_included": true, "bare_ionisation_energy_eV": 8.77, "bare_electron_affinity_eV": 4.67}, "film": {"formula": "YMg", "space_group": "Pm-3m", "lattice_lengths_A": [3.802, 3.802, 3.802], "face": "(111)", "cells_in_the_ending": 1, "outer_planes_before_relaxing": "Y, Mg at 1.1 Å, Y at 2.2 Å", "on_the_relaxed_bare_face": "each element's outermost atom lies at a depth of 0.0 Å for Y and 0.8 Å for Mg", "note": "The lattice lengths are the unstrained crystal's, and the bare levels the strained film's.", "bare_work_function_eV": 2.9}, "fit": "2 cells of YMg(111) on 2 of Nb₂O₅(100), with [10-1] along [001], in 54.0 Å² and 108 atoms; the film is strained by +4.5% and +3.1% in the plane and −0.8% along its normal", "values": {"electron_barrier_eV": 0.35, "hole_barrier_eV": 3.75, "work_of_separation_J_per_m2": 4.5, "shortest_distance_across_A": 2.01, "interface_dipole_eV": -2.12}, "standard_errors": {}, "definitions": {"electron_barrier_eV": "The substrate's conduction edge less the Fermi level.", "hole_barrier_eV": "The Fermi level less the substrate's valence edge.", "work_of_separation_J_per_m2": "The energy to part the interface into two relaxed slabs, with the film still strained.", "shortest_distance_across_A": "The shortest distance between an atom of the substrate and one of the film.", "interface_dipole_eV": "How far joining raises the film's levels against the substrate's, from where a common vacuum level puts them."}, "search": ["the learned potential PET-MAD, with D3's dispersion, relaxed 32 placings of 2 pairs of endings, and has a work of separation of 4.55 J/m² for this one", "Nb₂O₅ ends, before relaxing and in one cell of its face, in O₂, Nb₂ at 0.8 Å, O₂ at 1.2 Å, O₂ at 2.5 Å", "YMg ends, before relaxing and in one cell of its face, in Y, Mg at 1.1 Å, Y at 2.2 Å"], "other_endings": [], "bonding": "shortest distance across 2.01 Å (Mg–O, the film's atom first); contacts within 1.17 times their covalent radii and 0.7 Å of both atoms' shortest: Mg–O 11.1 per nm² at 2.01–2.10 Å, Y–O 22.2 per nm² at 2.13–2.38 Å", "structure": {"cell_A": [[0.0, 5.545, 0.0], [-9.736, 0.0, 0.0], [0.0, 0.0, 43.2]], "symbols": "O O Nb Nb O O O O O O Nb Nb O O O O Nb Nb O O O O O O Nb Nb O O O O Nb Nb O O O O O O Nb Nb O O O O Nb Nb O O O O O O Nb Nb O O O O Nb Nb O O O O O O Nb Nb O O O O Nb Nb O O O O O O Nb Nb O O Mg Y Mg Y Mg Y Mg Y Mg Y Mg Y Mg Y Mg Y Mg Y Mg Y Mg Y Mg Y", "substrate_atoms": 84, "positions_from_the_learned_potential_A": [[-4.73, 5.12, 7.07], [-0.14, 2.35, 7.07], [-3.79, 3.54, 7.87], [-1.09, 0.77, 7.87], [-2.54, 2.12, 7.85], [-2.33, 4.9, 7.85], [-0.51, 0.87, 9.66], [-4.36, 3.64, 9.66], [-2.15, 2.78, 10.99], [-2.72, 0.01, 10.99], [-1.18, 1.32, 11.4], [-3.68, 4.09, 11.4], [-0.35, 4.97, 12.2], [-4.52, 2.2, 12.2], [-2.08, 1.14, 13.29], [-2.79, 3.91, 13.29], [-1.26, 4.81, 14.11], [-3.61, 2.03, 14.11], [-0.28, 3.34, 14.49], [-4.59, 0.57, 14.49], [-2.92, 2.5, 15.83], [-1.95, 5.27, 15.83], [-4.59, 4.43, 17.17], [-0.28, 1.66, 17.17], [-3.61, 2.97, 17.55], [-1.26, 0.19, 17.55], [-2.79, 1.09, 18.37], [-2.08, 3.86, 18.37], [-4.5, 2.77, 19.49], [-0.38, 0.01, 19.48], [-3.72, 1.02, 20.21], [-1.14, 3.79, 20.21], [-2.54, 5.23, 21.02], [-2.32, 2.44, 20.99], [-9.6, 3.85, 21.81], [-4.9, 0.97, 21.92], [-2.72, 0.66, 23.62], [-2.06, 3.4, 23.5], [-1.29, 5.05, 22.59], [-3.54, 2.28, 22.6], [-0.53, 5.12, 24.82], [-5.43, 5.19, 24.77], [-9.59, 5.12, 7.07], [-5.01, 2.35, 7.07], [-8.66, 3.54, 7.87], [-5.95, 0.77, 7.87], [-7.41, 2.12, 7.85], [-7.2, 4.9, 7.85], [-5.38, 0.87, 9.66], [-9.22, 3.64, 9.66], [-7.02, 2.78, 10.99], [-7.58, 0.01, 10.99], [-6.05, 1.32, 11.4], [-8.55, 4.09, 11.4], [-5.22, 4.97, 12.2], [-9.38, 2.2, 12.2], [-6.95, 1.14, 13.29], [-7.65, 3.91, 13.29], [-6.13, 4.81, 14.11], [-8.48, 2.03, 14.11], [-5.14, 3.34, 14.49], [-9.46, 0.57, 14.49], [-7.79, 2.5, 15.83], [-6.82, 5.27, 15.83], [-9.46, 4.43, 17.17], [-5.14, 1.66, 17.17], [-8.48, 2.97, 17.55], [-6.13, 0.19, 17.55], [-7.65, 1.09, 18.37], [-6.95, 3.86, 18.37], [-9.39, 2.73, 19.41], [-5.22, 5.51, 19.43], [-8.63, 1.07, 20.28], [-5.98, 3.83, 20.3], [-7.33, 5.36, 21.0], [-7.28, 2.58, 20.97], [-4.87, 3.71, 22.21], [-0.0, 0.95, 22.2], [-7.01, 1.51, 23.5], [-7.59, 4.2, 23.6], [-6.12, 5.25, 22.61], [-8.53, 2.5, 22.63], [-4.47, 2.49, 24.69], [-9.38, 2.26, 24.66], [-4.86, 1.0, 36.13], [-6.51, 3.77, 35.1], [-8.15, 1.0, 34.4], [-4.91, 1.0, 33.13], [-6.54, 3.78, 31.96], [-8.18, 1.01, 30.98], [-4.93, 1.01, 29.89], [-6.55, 3.76, 28.64], [-8.07, 1.0, 27.95], [-4.87, 1.15, 26.38], [-6.32, 3.23, 24.77], [-8.16, 0.39, 24.94], [-9.73, 3.77, 36.13], [-1.64, 1.0, 35.1], [-3.28, 3.77, 34.4], [-0.04, 3.77, 33.13], [-1.67, 1.01, 31.96], [-3.31, 3.78, 30.98], [-0.06, 3.78, 29.89], [-1.68, 1.02, 28.65], [-3.19, 3.79, 27.94], [-0.01, 3.62, 26.37], [-1.43, 1.41, 24.93], [-3.34, 4.37, 24.92]], "relaxed_positions_A": [[-4.73, 5.12, 7.07], [-0.14, 2.35, 7.07], [-3.79, 3.54, 7.87], [-1.09, 0.77, 7.87], [-2.54, 2.12, 7.85], [-2.33, 4.9, 7.85], [-0.51, 0.87, 9.66], [-4.36, 3.64, 9.66], [-2.15, 2.78, 10.99], [-2.72, 0.01, 10.99], [-1.18, 1.32, 11.4], [-3.68, 4.09, 11.4], [-0.35, 4.97, 12.2], [-4.52, 2.2, 12.2], [-2.08, 1.14, 13.29], [-2.79, 3.91, 13.29], [-1.26, 4.81, 14.11], [-3.61, 2.03, 14.11], [-0.28, 3.34, 14.49], [-4.59, 0.57, 14.49], [-2.92, 2.5, 15.83], [-1.95, 5.27, 15.83], [-4.59, 4.43, 17.17], [-0.28, 1.66, 17.17], [-3.61, 2.97, 17.55], [-1.26, 0.19, 17.55], [-2.79, 1.09, 18.37], [-2.08, 3.86, 18.37], [-4.49, 2.75, 19.5], [-0.3, 0.0, 19.43], [-3.74, 1.07, 20.22], [-1.15, 3.85, 20.24], [-2.44, 5.34, 21.01], [-2.28, 2.5, 21.01], [-9.56, 3.87, 21.73], [-4.8, 0.92, 21.96], [-2.53, 0.91, 23.66], [-2.09, 3.7, 23.28], [-1.12, 5.28, 22.59], [-3.5, 2.34, 22.6], [-0.32, 5.27, 24.65], [-5.3, 5.49, 24.76], [-9.59, 5.12, 7.07], [-5.01, 2.35, 7.07], [-8.66, 3.54, 7.87], [-5.95, 0.77, 7.87], [-7.41, 2.12, 7.85], [-7.2, 4.9, 7.85], [-5.38, 0.87, 9.66], [-9.22, 3.64, 9.66], [-7.02, 2.78, 10.99], [-7.58, 0.01, 10.99], [-6.05, 1.32, 11.4], [-8.55, 4.09, 11.4], [-5.22, 4.97, 12.2], [-9.38, 2.2, 12.2], [-6.95, 1.14, 13.29], [-7.65, 3.91, 13.29], [-6.13, 4.81, 14.11], [-8.48, 2.03, 14.11], [-5.14, 3.34, 14.49], [-9.46, 0.57, 14.49], [-7.79, 2.5, 15.83], [-6.82, 5.27, 15.83], [-9.46, 4.43, 17.17], [-5.14, 1.66, 17.17], [-8.48, 2.97, 17.55], [-6.13, 0.19, 17.55], [-7.65, 1.09, 18.37], [-6.95, 3.86, 18.37], [-9.44, 2.72, 19.39], [-5.21, 5.5, 19.44], [-8.6, 1.09, 20.21], [-6.02, 3.86, 20.41], [-7.35, 5.39, 20.95], [-7.3, 2.49, 20.8], [-4.8, 3.74, 22.15], [0.2, 1.15, 22.0], [-7.09, 1.46, 23.22], [-7.46, 4.29, 23.94], [-6.16, 5.23, 22.63], [-8.26, 2.89, 22.75], [-4.54, 2.73, 24.72], [-9.32, 2.49, 24.56], [-4.66, 1.2, 36.2], [-6.31, 3.97, 35.17], [-7.95, 1.19, 34.46], [-4.71, 1.19, 33.19], [-6.34, 3.97, 32.03], [-7.98, 1.2, 31.04], [-4.73, 1.2, 29.96], [-6.41, 3.97, 28.76], [-7.98, 1.19, 27.97], [-4.76, 1.37, 26.4], [-6.17, 3.81, 25.44], [-8.07, 0.71, 24.96], [-9.53, 3.97, 36.2], [-1.44, 1.19, 35.17], [-3.08, 3.97, 34.46], [0.16, 3.97, 33.19], [-1.47, 1.2, 32.03], [-3.11, 3.97, 31.04], [0.14, 3.97, 29.96], [-1.5, 1.22, 28.66], [-3.1, 4.02, 27.92], [0.08, 3.84, 26.35], [-1.3, 1.44, 25.17], [-3.31, 4.53, 24.81]], "largest_force_eV_per_A": 0.057}, "notes_on_the_results": {"warnings": ["Alone, the slab of Nb₂O₅ has states deep in its gap, as a face that isn't fully reconstructed does. Its bare levels, the dipole and the work may therefore be far from a real surface's, and so may the line-up where the crystals hardly bond.", "The joined cell has rearranged, moving an atom of O in Nb₂O₅ by 2.5 Å, and another search could end elsewhere.", "The crystals have begun to react or mix, and the values include that. These atoms have lost at least half of their shortest bonds to their own crystal, and are bonded to the other: 4 O of Nb₂O₅ (from Nb to Mg)."]}, "run_times": ["structure search with the learned potential PET-MAD and D3 (108 atoms): 308 s on 16 vCPUs (AMD EPYC).", "r²SCAN+rVV10 potentials and edges of a bulk crystal in our DFT code (14 atoms): 8 s on 16 vCPUs (Intel Xeon).", "HSE06 band edges of a bulk crystal in our DFT code (14 atoms): 19 s on 16 vCPUs (Intel Xeon).", "r²SCAN+rVV10 relaxation of a slab in our DFT code, 3 runs (24 to 108 atoms): 32 to 937 s each on 16 vCPUs (AMD EPYC, Intel Xeon).", "r²SCAN+rVV10 single point of a slab in our DFT code, 3 runs (24 to 108 atoms): 24 to 226 s each on 16 vCPUs (AMD EPYC, Intel Xeon)."]}